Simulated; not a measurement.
{"material": "P6₃/mmc Nb₂AlC(10-10) on P3₁21 Te(10-10)", "family": "metals on semiconductors and insulators", "design": {"substrate": "Te", "film": "Nb2AlC", "fit": 1}, "method": "Our DFT code. r²SCAN+rVV10 with PAW at 480 eV and a dipole correction, on two stoichiometric slabs that meet at one interface, in vacuum. A metal's slab is about 12 Å thick, and another's about 18 to 22 Å, or less in the densest crystals. The learned potential PET-MAD, with D3, thins the strained film, relaxes each slab's far face, and searches the placings of a few stored endings. It moves a magnetic metal, and some other magnets, only as a whole, and those thin as a usual metal does. For up to three pairs of endings, DFT then relaxes up to 6 Å on each side of the interface, with the rest of the film rigid, and the same atoms of each slab alone. The values are those of the pair with the highest work of separation less the cost of its two cuts, which is the potential's less what the bare slabs gain in DFT. Band edges are the unstrained bulk crystals' in HSE06, plus spin–orbit shifts from r²SCAN in VASP where an element is as heavy as Cu (in a magnet, only with Se, Br, Te or I). They are lined up by the atoms' potentials in each slab's middle, and followed to the interface along any field there. Where a metal's carriers enter r²SCAN's own bands, they are read just behind the relaxed atoms. The crystals were relaxed once beforehand in VASP's r²SCAN+rVV10, and PET-MAD ranked their faces.", "check_against_measurements": {"summary": "The barriers were compared with published measurements on 249 pairs, whatever face was measured and with a pair's two barriers related by its measured gap, and were 0.45 eV off for electrons and 0.53 for holes (root mean square), with the largest misses on wide gaps. Their differences between two substrates under one metal beat predicting none, though for electrons only narrowly without the gaps of over 5 eV, but those between two metals on one substrate didn't: they were 0.44 eV off against 0.38, though 70% of those measured at 0.2 eV or more had the right sign. The works were compared with those of 62 pairs, mostly from liquid drops on ceramics or glass and then raised by 28% (the median by which the solid metals' calculated surface energies exceed their liquids' measured surface tensions), and were 0.76 J/m² too high on average, most of all on nitrides, SiC and diamond, and their differences were worse than predicting none (1.04 against 0.54 J/m²). The dipole is unchecked. Where two metals' barriers were calculated to differ by 0.65 eV or more, the measured difference was typically a third of that, so a ranking of metals is the calculation's, and may not hold in real contacts. The 25 electron barriers that were calculated at 0.6 eV or less, with 1.5 eV or more for holes, were 0.5 eV too low on average. About a fifth of the library was added after this comparison: most of its magnets, ordered alloys and semimetals, every crystal of over 24 atoms, and those with Pr, Nd or a noble gas. Eleven electron barriers with those metals, seven of them Cr's, were then 0.77 eV off, or 0.43 without Cr on BN, which was 2.2 eV too low. Three more were stopped unfinished.", "properties": {"electron barrier": {"bar": "missed, with an error in a change of substrate of 0.63 eV, against a bar of 0.40 and 1.31 for predicting no change", "least_change_taken_as_resolved": "0.65 eV"}, "hole barrier": {"bar": "missed, with an error in a change of substrate of 0.80 eV, against a bar of 0.40 and 1.71 for predicting no change", "least_change_taken_as_resolved": "0.8 eV"}}, "failed": {"a barrier's change between two metals on one substrate": "an error of 0.44 eV, against a bar of 0.40 and 0.38 for predicting no change", "work of separation": "an error in a change of 1.04 J/m², against a bar of 0.45 and 0.54 for predicting no change"}}, "known_limit": "Against measurements of liquid metals on crystals with a gap, this method's works of separation did worse than predicting no change. They are those of ideal, clean faces, and can be many times the measured ones, above all on diamond, SiC and nitrides.", "no_result": "In the learned potential PET-MAD the two crystals' atoms mix at once, so the search found no abrupt interface.", "run_times": ["HSE06 band edges of a bulk crystal in our DFT code (3 atoms): 7 s on 16 vCPUs (AMD EPYC).", "r²SCAN+rVV10 potentials and edges of a bulk crystal in our DFT code (3 atoms): 4 s on 16 vCPUs (AMD EPYC)."]}